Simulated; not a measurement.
{"series": "Ta clusters on graphene", "what_changes": "the number of atoms", "about": "These values are gathered from the members' own records, and the series may have further members that aren't given here. A pair of members is compared in the methods that have both. The methods disagree on it if two put it in opposite orders, each by more than any stated margin, and it's otherwise too close to tell if one is within that margin. Signs are counted likewise. A percentage is null where the mean size is within the margin. Agreement between methods doesn't show that they're right.", "quantities": [{"quantity": "binding of the last atom, against a lone adatom, in eV", "methods_and_checks": ["Slab DFT in our DFT code, on the lowest flat and heaped clusters that a search with learned potentials and DFT found. Each semilocal method relaxed those, and any hybrid's or VASP's values are single points. A positive binding is a gain. One that breaks or much stretches a bond of the slab counts as reacted, and is used only where no other was found, or where most clusters react. A cluster is heaped if an atom sits on top of others, or stands over 1.2 Å above one and clearly further from the slab, so an upright one counts. Any other is called flat, and can be tilted, puckered or even three-dimensional. Either may be a saddle. This method missed our own marks against measurements. In r²SCAN+rVV10, dimers' binding on metals had a median error of 47% (0.09 eV; always guessing the measured median gives 34%), too strong in 6 of 14, with the right sign in 10 of 11 changes over 0.1 eV. Lone atoms' binding, nearly all on metals, had a median error of 26% (0.53 eV; always guessing the measured median gives 15%), too strong in 21 of 26, with the right sign in 48 of 62 changes over 0.1 eV. Whether the flat cluster of six is the lower gave the observed wetting in 50 of 59 pairs, and wrongly said 'wets' in 9 and 'does not wet' in 0, while guessing that metals alone are wetted gets 50. No nitride, silica or passivated face was among these. The search can miss a form's lowest cluster, and the slab, its mesh or a sheet's cell can be too small. A search of twice the effort from another seed, on 25 random pairs whose surface mostly stays intact, ended over 0.1 eV lower for 8 of 129 structures and as much higher for 1 (by at most 1.2 eV, or 11% of that one's binding against free atoms). It found 6 forms that the first hadn't, and missed 3. With a denser mesh (and a metal one layer thicker) or a wider sheet, the binding per atom of 12 clusters of four against free atoms moved by at most 0.09 eV (2%). Heaped less flat moved by at most 0.11 eV (10% of its mean size), but for one case whose new search missed the lowest heap, by 2.0 eV."], "members": [{"member": "2 atoms", "note": "Its own record lists doubts.", "r²SCAN+rVV10": 2.93}, {"member": "3 atoms", "note": "Its own record lists doubts.", "r²SCAN+rVV10": 4.59}, {"member": "4 atoms", "note": "Its own record lists doubts.", "r²SCAN+rVV10": 4.37}, {"member": "5 atoms", "note": "Its own record lists doubts.", "r²SCAN+rVV10": 4.78}, {"member": "6 atoms", "note": "Its own record lists doubts.", "r²SCAN+rVV10": 4.31}]}, {"quantity": "energy per atom over the bulk metal, in eV", "methods_and_checks": ["Slab DFT in our DFT code, on the lowest flat and heaped clusters that a search with learned potentials and DFT found. Each semilocal method relaxed those, and any hybrid's or VASP's values are single points. A positive binding is a gain. One that breaks or much stretches a bond of the slab counts as reacted, and is used only where no other was found, or where most clusters react. A cluster is heaped if an atom sits on top of others, or stands over 1.2 Å above one and clearly further from the slab, so an upright one counts. Any other is called flat, and can be tilted, puckered or even three-dimensional. Either may be a saddle. This method missed our own marks against measurements. In r²SCAN+rVV10, dimers' binding on metals had a median error of 47% (0.09 eV; always guessing the measured median gives 34%), too strong in 6 of 14, with the right sign in 10 of 11 changes over 0.1 eV. Lone atoms' binding, nearly all on metals, had a median error of 26% (0.53 eV; always guessing the measured median gives 15%), too strong in 21 of 26, with the right sign in 48 of 62 changes over 0.1 eV. Whether the flat cluster of six is the lower gave the observed wetting in 50 of 59 pairs, and wrongly said 'wets' in 9 and 'does not wet' in 0, while guessing that metals alone are wetted gets 50. No nitride, silica or passivated face was among these. The search can miss a form's lowest cluster, and the slab, its mesh or a sheet's cell can be too small. A search of twice the effort from another seed, on 25 random pairs whose surface mostly stays intact, ended over 0.1 eV lower for 8 of 129 structures and as much higher for 1 (by at most 1.2 eV, or 11% of that one's binding against free atoms). It found 6 forms that the first hadn't, and missed 3. With a denser mesh (and a metal one layer thicker) or a wider sheet, the binding per atom of 12 clusters of four against free atoms moved by at most 0.09 eV (2%). Heaped less flat moved by at most 0.11 eV (10% of its mean size), but for one case whose new search missed the lowest heap, by 2.0 eV."], "members": [{"member": "2 atoms", "note": "Its own record lists doubts.", "r²SCAN+rVV10": 5.08, "PBEsol": 4.9, "rev-vdW-DF2": 4.84}, {"member": "3 atoms", "note": "Its own record lists doubts.", "r²SCAN+rVV10": 4.04, "PBEsol": 3.86, "rev-vdW-DF2": 3.74}, {"member": "4 atoms", "note": "Its own record lists doubts.", "r²SCAN+rVV10": 3.58, "PBEsol": 3.45, "rev-vdW-DF2": 3.33}, {"member": "5 atoms", "note": "Its own record lists doubts.", "r²SCAN+rVV10": 3.22, "PBEsol": 3.08, "rev-vdW-DF2": 2.98}, {"member": "6 atoms", "note": "Its own record lists doubts.", "r²SCAN+rVV10": 3.05, "PBEsol": 2.9, "rev-vdW-DF2": 2.82}], "agreement": {"margin": 0.04, "all methods": {"on_each_member's_sign": {"disagree": 0}, "on_each_pair's_order": {"agree": 10, "disagree": 0}}, "PBEsol against r²SCAN+rVV10": {"on_each_member's_sign": {"disagree": 0}, "on_each_pair's_order": {"agree": 10, "disagree": 0}, "mean_difference": -0.156, "mean_absolute_difference_as_percent_of_the_mean_size": 4.1, "mean_absolute_difference_in_changes_between_members_as_percent_of_their_mean_size": 2.9}, "rev-vdW-DF2 against r²SCAN+rVV10": {"on_each_member's_sign": {"disagree": 0}, "on_each_pair's_order": {"agree": 10, "disagree": 0}, "mean_difference": -0.252, "mean_absolute_difference_as_percent_of_the_mean_size": 6.6, "mean_absolute_difference_in_changes_between_members_as_percent_of_their_mean_size": 3.1}}}, {"quantity": "heaped less flat, for the whole cluster (positive if flat is lower), in eV", "methods_and_checks": ["Slab DFT in our DFT code, on the lowest flat and heaped clusters that a search with learned potentials and DFT found. Each semilocal method relaxed those, and any hybrid's or VASP's values are single points. A positive binding is a gain. One that breaks or much stretches a bond of the slab counts as reacted, and is used only where no other was found, or where most clusters react. A cluster is heaped if an atom sits on top of others, or stands over 1.2 Å above one and clearly further from the slab, so an upright one counts. Any other is called flat, and can be tilted, puckered or even three-dimensional. Either may be a saddle. This method missed our own marks against measurements. In r²SCAN+rVV10, dimers' binding on metals had a median error of 47% (0.09 eV; always guessing the measured median gives 34%), too strong in 6 of 14, with the right sign in 10 of 11 changes over 0.1 eV. Lone atoms' binding, nearly all on metals, had a median error of 26% (0.53 eV; always guessing the measured median gives 15%), too strong in 21 of 26, with the right sign in 48 of 62 changes over 0.1 eV. Whether the flat cluster of six is the lower gave the observed wetting in 50 of 59 pairs, and wrongly said 'wets' in 9 and 'does not wet' in 0, while guessing that metals alone are wetted gets 50. No nitride, silica or passivated face was among these. The search can miss a form's lowest cluster, and the slab, its mesh or a sheet's cell can be too small. A search of twice the effort from another seed, on 25 random pairs whose surface mostly stays intact, ended over 0.1 eV lower for 8 of 129 structures and as much higher for 1 (by at most 1.2 eV, or 11% of that one's binding against free atoms). It found 6 forms that the first hadn't, and missed 3. With a denser mesh (and a metal one layer thicker) or a wider sheet, the binding per atom of 12 clusters of four against free atoms moved by at most 0.09 eV (2%). Heaped less flat moved by at most 0.11 eV (10% of its mean size), but for one case whose new search missed the lowest heap, by 2.0 eV."], "members": [{"member": "3 atoms", "note": "Its own record lists doubts.", "r²SCAN+rVV10": 1.14, "PBEsol": 1.25, "rev-vdW-DF2": 1.2}, {"member": "4 atoms", "note": "Its own record lists doubts.", "r²SCAN+rVV10": -1.07, "PBEsol": -0.94, "rev-vdW-DF2": -1.04}, {"member": "5 atoms", "note": "Its own record lists doubts.", "r²SCAN+rVV10": -2.35, "PBEsol": -2.21, "rev-vdW-DF2": -2.26}, {"member": "6 atoms", "note": "Its own record lists doubts.", "r²SCAN+rVV10": -3.07, "PBEsol": -2.91, "rev-vdW-DF2": -2.87}], "agreement": {"margin": 0.05, "all methods": {"on_each_member's_sign": {"agree": 4, "disagree": 0}, "on_each_pair's_order": {"agree": 6, "disagree": 0}}, "PBEsol against r²SCAN+rVV10": {"on_each_member's_sign": {"agree": 4, "disagree": 0}, "on_each_pair's_order": {"agree": 6, "disagree": 0}, "mean_difference": 0.135, "mean_absolute_difference_as_percent_of_the_mean_size": 7.1, "mean_absolute_difference_in_changes_between_members_as_percent_of_their_mean_size": 1.2}, "rev-vdW-DF2 against r²SCAN+rVV10": {"on_each_member's_sign": {"agree": 4, "disagree": 0}, "on_each_pair's_order": {"agree": 6, "disagree": 0}, "mean_difference": 0.095, "mean_absolute_difference_in_changes_between_members_as_percent_of_their_mean_size": 3.9}}}]}